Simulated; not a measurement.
{"material": "P-6m2 MoP(0001) on R-3m RbSmO₂(0001)", "family": "metals on semiconductors and insulators", "design": {"substrate": "RbSmO2", "film": "MoP", "fit": 1}, "method": "One abrupt interface between two stoichiometric slabs in vacuum, at 0 K, with the film strained to the substrate. Indices are on the axes of each space group's standard setting. Each crystal was relaxed beforehand in r²SCAN+rVV10 in VASP. The learned potential PET-MAD ranked its faces and endings, and with D3 chose the arrangement, and but for magnetic metals and some other magnets set the film's thinning and inner displacements and each slab's far face, which DFT holds as they are. r²SCAN+rVV10 in our DFT code (PAW, 480 eV, dipole correction) relaxed up to 6 Å on each side of the interface, and the same atoms of each slab alone, for up to three pairs of endings. The values are those of the pair with the highest work of separation less the cost of its two cuts, which is the potential's less what the bare slabs gain in DFT. Band edges are those of the unstrained bulk crystals in HSE06, plus any spin–orbit shift from r²SCAN in VASP, lined up by the atoms' potentials in each slab's middle, and followed to the interface along any field there.", "check_against_measurements": {"summary": "The barriers were compared with published measurements on 249 pairs, whatever face was measured and with a pair's two barriers related by its measured gap, and were 0.45 eV off for electrons and 0.53 for holes (root mean square), with the largest misses on wide gaps. Their differences between two substrates under one metal beat predicting none, though for electrons only narrowly without the gaps of over 5 eV, but those between two metals on one substrate didn't: they were 0.44 eV off against 0.38, though 70% of those measured at 0.2 eV or more had the right sign. The works were compared with those of 62 pairs, mostly from liquid drops on ceramics or glass and then raised by 28% (the median by which the solid metals' calculated surface energies exceed their liquids' measured surface tensions), and were 0.76 J/m² too high on average, most of all on nitrides, SiC and diamond, and their differences were worse than predicting none (1.04 against 0.54 J/m²). The dipole is unchecked. Where two metals' barriers were calculated to differ by 0.65 eV or more, the measured difference was typically a third of that, so a ranking of metals is the calculation's, and may not hold in real contacts. The 25 electron barriers that were calculated at 0.6 eV or less, with 1.5 eV or more for holes, were 0.5 eV too low on average. About a fifth of the library was added after this comparison: most of its magnets, ordered alloys and semimetals, every crystal of over 24 atoms, and those with Pr, Nd or a noble gas. Eleven electron barriers with those metals, seven of them Cr's, were then 0.77 eV off, or 0.43 without Cr on BN, which was 2.2 eV too low. Three more were stopped unfinished.", "properties": {"electron barrier": {"bar": "missed, with an error in a change of substrate of 0.63 eV, against a bar of 0.40 and 1.31 for predicting no change", "least_change_taken_as_resolved": "0.65 eV"}, "hole barrier": {"bar": "missed, with an error in a change of substrate of 0.80 eV, against a bar of 0.40 and 1.71 for predicting no change", "least_change_taken_as_resolved": "0.8 eV"}}, "failed": {"a barrier's change between two metals on one substrate": "an error of 0.44 eV, against a bar of 0.40 and 0.38 for predicting no change", "work of separation": "an error in a change of 1.04 J/m², against a bar of 0.45 and 0.54 for predicting no change"}}, "known_limit": "Against measurements of liquid metals on crystals with a gap, this method's works of separation did worse than predicting no change. They are those of ideal, clean faces, and can be many times the measured ones, above all on diamond, SiC and nitrides. Where our DFT code holds a lanthanide's 4f shell in the core, it uses pslibrary's PAW files with an added f projector. That projector was set by agreement with VASP, so a repeat in VASP isn't wholly independent.", "warnings": ["The 4f electrons of Sm are held in the core, as for a trivalent atom, by pslibrary's PAW files with an added f projector that was set by agreement with VASP.", "Nothing tests how far the two crystals would react in time, or whether this interface could be grown. Other faces, endings or oxygen contents can give very different values."], "caution": "Some of these results are doubtful; see the notes after them.", "substrate": {"formula": "RbSmO2", "space_group": "R-3m", "lattice_lengths_A": [3.572, 3.572, 19.51], "face": "(0001)", "cells_in_the_ending": 2, "outer_planes_before_relaxing": "Rb, O₂ at 2.1 Å", "on_the_relaxed_bare_face": "each element's outermost atom lies at a depth of 0.0 Å for Rb, 1.7 Å for O and 2.9 Å for Sm", "hse06_gap_eV": 4.88, "r2scan_rvv10_gap_without_spin_orbit_coupling_eV": 3.89, "spin_orbit_coupling_included": true, "bare_ionisation_energy_eV": 2.38, "bare_electron_affinity_eV": -2.51}, "film": {"formula": "MoP", "space_group": "P-6m2", "lattice_lengths_A": [3.229, 3.229, 3.18], "face": "(0001)", "cells_in_the_ending": 1, "outer_planes_before_relaxing": "P, Mo at 1.6 Å", "on_the_relaxed_bare_face": "each element's outermost atom lies at a depth of 0.0 Å for P and 1.7 Å for Mo", "note": "The lattice lengths are the unstrained crystal's, and the bare levels the strained film's.", "bare_work_function_eV": 6.35}, "fit": "8 cells of MoP(0001) on 6 of RbSmO₂(0001), with [1-210] along [1-100], in 66.3 Å² and 136 atoms; the film is strained by −4.2% and −4.2% in the plane and +2.6% along its normal", "values": {"electron_barrier_eV": 4.23, "hole_barrier_eV": 0.66, "work_of_separation_J_per_m2": 0.67, "shortest_distance_across_A": 3.29, "interface_dipole_eV": 4.63}, "standard_errors": {}, "definitions": {"electron_barrier_eV": "The substrate's conduction edge less the Fermi level.", "hole_barrier_eV": "The Fermi level less the substrate's valence edge.", "work_of_separation_J_per_m2": "The energy to part the interface into two relaxed slabs, with the film still strained.", "shortest_distance_across_A": "The shortest distance between an atom of the substrate and one of the film.", "interface_dipole_eV": "How far joining raises the film's levels against the substrate's, from where a common vacuum level puts them."}, "search": ["the learned potential PET-MAD, with D3's dispersion, relaxed 32 placings of 2 pairs of endings, and has a work of separation of 0.80 J/m² for this one", "RbSmO₂(0001) is made neutral by a partly filled outer plane, and ends, before relaxing and in 2 cells of its face, in Rb, O₂ at 2.1 Å", "MoP ends, before relaxing and in one cell of its face, in P, Mo at 1.6 Å", "the potential has no spin, and was given Y in place of Sm"], "other_endings": ["in the same DFT with MoP ending in Mo, P at 1.6 Å, which ranks 0.36 J/m² behind: electron barrier 4.18 eV, hole barrier 0.70 eV, dipole +2.59 eV and work of separation 0.35 J/m², with a bare work function of 4.27 eV for MoP and Mo–Rb nearest across (its joined cell's furthest atom, of Rb, moved 0.26 Å; less sure, for states deep in a bare slab's gap)"], "bonding": "shortest distance across 3.29 Å (P–Rb, the film's atom first); contacts within 1.17 times their covalent radii and 0.7 Å of both atoms' shortest: P–Rb 10.6 per nm² at 3.29–3.76 Å", "structure": {"cell_A": [[-5.358, -3.093, 0.0], [5.358, -9.28, 0.0], [0.0, 0.0, 48.0]], "symbols": "Rb O O Sm Sm O O Rb Rb O O Sm Sm O O Rb Rb O O Sm Sm O O Rb Rb O O Sm Sm O O Rb Rb O O Sm Sm O O Rb Rb O O Sm Sm O O Rb Rb O O Sm Sm O O Rb Rb O O Sm Sm O O Rb Rb O O Sm Sm O O Rb Mo P Mo P Mo P Mo P Mo P Mo P Mo P Mo P Mo P Mo P Mo P Mo P Mo P Mo P Mo P Mo P Mo P Mo P Mo P Mo P Mo P Mo P Mo P Mo P Mo P Mo P Mo P Mo P Mo P Mo P Mo P Mo P", "substrate_atoms": 72, "positions_from_the_learned_potential_A": [[-0.13, -6.27, 7.35], [-1.74, -7.19, 9.28], [1.71, -7.26, 9.16], [1.8, -5.15, 10.23], [-0.02, -8.26, 10.37], [0.02, -6.17, 11.46], [3.53, -6.21, 11.41], [1.79, -7.22, 13.49], [-1.79, -7.22, 13.49], [0.0, -8.25, 15.56], [1.79, -5.16, 15.56], [3.57, -6.19, 16.74], [0.0, -6.19, 16.74], [1.79, -7.22, 17.92], [-1.79, -7.22, 17.92], [1.79, -5.16, 19.99], [0.0, -8.25, 19.99], [-0.02, -6.2, 21.93], [-1.75, -9.27, 21.98], [-1.8, -7.22, 23.23], [1.79, -7.22, 23.11], [1.75, -5.17, 24.11], [0.04, -8.21, 24.22], [0.28, -5.98, 26.21], [-1.92, -3.17, 7.35], [-3.53, -4.1, 9.28], [-0.08, -4.17, 9.16], [0.01, -2.06, 10.23], [-1.81, -5.17, 10.37], [-1.76, -3.08, 11.46], [1.74, -3.12, 11.41], [0.0, -4.12, 13.49], [-3.57, -4.12, 13.49], [-1.79, -5.16, 15.56], [0.0, -2.06, 15.56], [1.79, -3.09, 16.74], [-1.79, -3.09, 16.74], [-0.0, -4.12, 17.92], [-3.57, -4.12, 17.92], [0.0, -2.06, 19.99], [-1.79, -5.16, 19.99], [-1.81, -3.1, 21.93], [-3.54, -6.16, 21.98], [-3.59, -4.14, 23.23], [0.01, -4.11, 23.08], [-0.04, -2.09, 24.13], [-1.72, -5.11, 24.23], [-1.62, -2.99, 26.2], [1.66, -9.36, 7.35], [0.04, -10.29, 9.28], [3.5, -10.35, 9.16], [3.58, -8.24, 10.23], [1.77, -11.35, 10.37], [1.81, -9.27, 11.46], [5.32, -9.3, 11.41], [3.57, -10.31, 13.49], [0.0, -10.31, 13.49], [1.79, -11.34, 15.56], [3.57, -8.25, 15.56], [5.36, -9.28, 16.74], [1.79, -9.28, 16.74], [3.57, -10.31, 17.92], [-0.0, -10.31, 17.92], [3.57, -8.25, 19.99], [1.79, -11.34, 19.99], [1.76, -9.29, 21.93], [0.01, -12.35, 21.98], [-0.04, -10.33, 23.19], [3.57, -10.3, 23.11], [3.51, -8.28, 24.14], [1.82, -11.32, 24.22], [1.58, -9.38, 26.21], [-2.04, -3.98, 40.65], [-2.93, -2.44, 39.18], [-2.04, -3.99, 37.5], [-2.93, -2.44, 35.89], [-2.04, -3.99, 34.24], [-2.94, -2.44, 32.6], [-2.04, -3.99, 30.99], [-2.95, -2.44, 29.35], [3.32, -10.17, 40.65], [2.42, -8.62, 39.18], [3.32, -10.17, 37.5], [2.42, -8.62, 35.89], [3.32, -10.17, 34.24], [2.43, -8.63, 32.61], [3.32, -10.17, 31.0], [2.44, -8.62, 29.37], [0.64, -2.44, 40.65], [-0.26, -0.89, 39.18], [0.64, -2.44, 37.5], [-0.26, -0.89, 35.89], [0.64, -2.44, 34.24], [-0.25, -0.89, 32.6], [0.64, -2.44, 30.98], [-0.26, -0.89, 29.33], [0.64, -11.72, 40.65], [-0.26, -10.17, 39.18], [0.64, -11.72, 37.5], [-0.26, -10.17, 35.89], [0.64, -11.72, 34.24], [-0.25, -10.18, 32.61], [0.63, -11.72, 30.99], [-0.26, -10.17, 29.34], [0.64, -8.62, 40.65], [-0.26, -7.08, 39.18], [0.64, -8.63, 37.5], [-0.26, -7.08, 35.89], [0.64, -8.63, 34.24], [-0.26, -7.08, 32.6], [0.64, -8.63, 31.0], [-0.26, -7.1, 29.36], [0.64, -5.53, 40.65], [-0.26, -3.98, 39.18], [0.64, -5.53, 37.5], [-0.26, -3.98, 35.89], [0.64, -5.53, 34.24], [-0.26, -3.98, 32.6], [0.64, -5.54, 31.0], [-0.25, -4.0, 29.34], [3.32, -7.08, 40.65], [2.42, -5.53, 39.18], [3.32, -7.08, 37.5], [2.42, -5.53, 35.89], [3.32, -7.08, 34.24], [2.42, -5.53, 32.61], [3.32, -7.08, 31.0], [2.42, -5.54, 29.34], [-2.04, -7.08, 40.65], [-2.93, -5.53, 39.18], [-2.04, -7.08, 37.5], [-2.93, -5.53, 35.89], [-2.04, -7.08, 34.24], [-2.94, -5.53, 32.6], [-2.05, -7.08, 30.99], [-2.93, -5.53, 29.33]], "relaxed_positions_A": [[-0.13, -6.27, 7.35], [-1.74, -7.19, 9.28], [1.71, -7.26, 9.16], [1.8, -5.15, 10.23], [-0.02, -8.26, 10.37], [0.02, -6.17, 11.46], [3.53, -6.21, 11.41], [1.79, -7.22, 13.49], [-1.79, -7.22, 13.49], [0.0, -8.25, 15.56], [1.79, -5.16, 15.56], [3.57, -6.19, 16.74], [0.0, -6.19, 16.74], [1.79, -7.22, 17.92], [-1.79, -7.22, 17.92], [1.79, -5.16, 19.99], [0.0, -8.25, 19.99], [-0.03, -6.21, 21.97], [-1.75, -9.26, 22.04], [-1.79, -7.21, 23.33], [1.79, -7.22, 23.15], [1.74, -5.17, 24.22], [0.06, -8.2, 24.35], [0.27, -5.98, 26.32], [-1.92, -3.17, 7.35], [-3.53, -4.1, 9.28], [-0.08, -4.17, 9.16], [0.01, -2.06, 10.23], [-1.81, -5.17, 10.37], [-1.76, -3.08, 11.46], [1.74, -3.12, 11.41], [0.0, -4.12, 13.49], [-3.57, -4.12, 13.49], [-1.79, -5.16, 15.56], [0.0, -2.06, 15.56], [1.79, -3.09, 16.74], [-1.79, -3.09, 16.74], [0.0, -4.12, 17.92], [-3.57, -4.12, 17.92], [0.0, -2.06, 19.99], [-1.79, -5.16, 19.99], [-1.82, -3.1, 21.98], [-3.53, -6.15, 22.04], [-3.58, -4.13, 23.32], [0.01, -4.12, 23.12], [-0.05, -2.1, 24.24], [-1.7, -5.1, 24.36], [-1.61, -3.0, 26.31], [1.66, -9.36, 7.35], [0.04, -10.29, 9.28], [3.5, -10.35, 9.16], [3.58, -8.24, 10.23], [1.77, -11.35, 10.37], [1.81, -9.27, 11.46], [5.32, -9.3, 11.41], [3.57, -10.31, 13.49], [0.0, -10.31, 13.49], [1.79, -11.34, 15.56], [3.57, -8.25, 15.56], [5.36, -9.28, 16.74], [1.79, -9.28, 16.74], [3.57, -10.31, 17.92], [0.0, -10.31, 17.92], [3.57, -8.25, 19.99], [1.79, -11.34, 19.99], [1.75, -9.3, 21.98], [0.03, -12.35, 22.05], [-0.02, -10.32, 23.29], [3.57, -10.31, 23.16], [3.5, -8.28, 24.26], [1.84, -11.31, 24.35], [1.63, -9.36, 26.31], [-2.04, -3.99, 40.78], [-2.94, -2.44, 39.31], [-2.04, -3.99, 37.62], [-2.94, -2.44, 36.01], [-2.04, -3.99, 34.36], [-2.94, -2.45, 32.72], [-2.05, -3.99, 31.07], [-2.96, -2.42, 29.39], [3.32, -10.17, 40.78], [2.42, -8.63, 39.31], [3.32, -10.18, 37.62], [2.42, -8.63, 36.01], [3.32, -10.18, 34.37], [2.43, -8.63, 32.73], [3.32, -10.17, 31.09], [2.44, -8.61, 29.41], [0.64, -2.44, 40.78], [-0.26, -0.9, 39.31], [0.64, -2.44, 37.62], [-0.26, -0.9, 36.01], [0.64, -2.44, 34.36], [-0.25, -0.9, 32.73], [0.64, -2.44, 31.07], [-0.26, -0.89, 29.36], [0.64, -11.72, 40.78], [-0.26, -10.18, 39.31], [0.64, -11.72, 37.62], [-0.26, -10.18, 36.01], [0.64, -11.73, 34.37], [-0.25, -10.18, 32.73], [0.63, -11.73, 31.08], [-0.26, -10.17, 29.37], [0.64, -8.63, 40.78], [-0.26, -7.08, 39.31], [0.64, -8.63, 37.62], [-0.26, -7.08, 36.01], [0.64, -8.63, 34.37], [-0.26, -7.08, 32.73], [0.64, -8.63, 31.1], [-0.26, -7.12, 29.4], [0.64, -5.53, 40.78], [-0.26, -3.99, 39.31], [0.64, -5.54, 37.62], [-0.26, -3.99, 36.01], [0.64, -5.54, 34.36], [-0.26, -3.99, 32.72], [0.64, -5.54, 31.08], [-0.24, -4.0, 29.37], [3.32, -7.08, 40.78], [2.42, -5.54, 39.31], [3.32, -7.08, 37.62], [2.42, -5.54, 36.01], [3.32, -7.08, 34.37], [2.42, -5.53, 32.73], [3.32, -7.07, 31.09], [2.43, -5.54, 29.36], [-2.04, -7.08, 40.78], [-2.94, -5.54, 39.31], [-2.04, -7.08, 37.62], [-2.94, -5.54, 36.01], [-2.04, -7.08, 34.36], [-2.93, -5.53, 32.72], [-2.05, -7.09, 31.08], [-2.93, -5.54, 29.35]], "largest_force_eV_per_A": 0.03}, "notes_on_the_results": {"warnings": ["Alone, the slab of RbSmO₂ has states deep in its gap, as a face that isn't fully reconstructed does. Its bare levels, the dipole and the work may therefore be far from a real surface's, and so may the line-up where the crystals hardly bond."]}, "run_times": ["structure search with the learned potential PET-MAD and D3 (136 atoms): 157 s on 16 vCPUs (Intel Xeon).", "r²SCAN+rVV10 potentials and edges of a bulk crystal in our DFT code (4 atoms): 6 s on 16 vCPUs (Intel Xeon).", "HSE06 band edges of a bulk crystal in our DFT code (4 atoms): 40 s on 16 vCPUs (AMD EPYC).", "r²SCAN+rVV10 relaxation of a slab in our DFT code, 5 runs (64 to 136 atoms): 66 to 1,305 s each on 16 vCPUs (Intel Xeon).", "r²SCAN+rVV10 single point of a slab in our DFT code, 2 runs (136 atoms): 374 to 504 s each on 60 vCPUs (Intel Xeon).", "r²SCAN+rVV10 single point of a slab in our DFT code, 3 runs (64 to 72 atoms): 43 to 244 s each on 16 vCPUs (Intel Xeon)."]}